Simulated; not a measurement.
{"property": "ideal tensile strength", "host": "TaAl3", "host_structure": "D0₂₂", "load": "tension along [1 0 0]", "hydrostatic_pressure_GPa": -2, "series": ["The ideal strength of D0₂₂ TaAl3 in tension along [1 0 0], by pressure"], "definition": "The crystal is stretched along [1 0 0], which is z, with its atoms and the other five stresses relaxed. The x axis is along [0 1 0]. The pressure, which is negative in tension, is applied first and kept. Strains are from that state, and stresses are beyond it. The ideal strength is the first peak of the true stress against the engineering strain, along a path that keeps the cell's periodicity and the symmetry that the load leaves. It is an upper bound for a crystal with no defects, and real ones usually fail far below it.", "method": "r²SCAN, PBEsol and RPBE each relaxed the crystal and followed its own path, in VASP 6.6.1 (a patched build), in a cell of 4 atoms with 3,087 k-points and Methfessel–Paxton smearing of 0.2 eV. All values are from plane waves to 600 eV and the PAW datasets Ta_sv_GW and Al. Stresses were corrected for the basis's Pulay stress. An optimiser of ours relaxed whatever the load's symmetry leaves free, until what was left should change the stress by about 1% or 0.02 GPa, though a point, even the peak, can be some 6% high where the crystal is about to give way. The highest point was then nudged, within that symmetry, and relaxed again more tightly. A fall of under 2% or 0.12 GPa isn't counted as a peak. The peak is the highest calculated point, so its strain can be off by half a step, and its stress can be about 2% low. The runs had no spin, and at the highest stress a start from parallel moments found no lower state. r²SCAN's path was tested near its highest stress, and further back if it was unstable there. The test took the phonons by finite displacements (Phonopy), at the 8 wavevectors of a supercell of 32 atoms with 128 k-points, and long waves in every direction from the elastic constants under that stress. It misses instabilities at other wavevectors, and any that has healed by that strain. Wavevectors are in the conventional cell's reciprocal vectors. There is no spin–orbit coupling, zero-point motion or temperature.", "known_errors": "Values of this sort haven't been checked against measurements. In a sample of cases, a finer k-mesh with less smearing moved most peaks by under 1%, but several metals' by up to 7%. Where a curve pauses, the mesh can also decide whether that pause counts as the first peak, and so change the value severalfold. Single points in a second code, our DFT code, on the same structures gave most peak stresses within 2%, and all over 1 GPa within 6%. A metal's first slope is less certain than its peak. ", "peak_stress_GPa": {"r2SCAN": 22.6, "PBEsol": 19.8, "RPBE": 18.3}, "agreement": "The methods span 4.3 GPa, or 21% of their mean size.", "strain_at_the_peak_percent": {"r2SCAN": 15.0, "PBEsol": 13.3, "RPBE": 13.8}, "how_the_path_ends": {"r2SCAN, PBEsol and RPBE": "The stress passes through a smooth peak."}, "earlier_instability": "In r²SCAN the path becomes unstable at about 13.5% strain and 22.1 GPa, which is 98% of its highest stress, by a soft phonon at q = (0.5, 0.5, 0). Beyond that the crystal would leave this path. It may fail there, or turn into a less symmetric form that carries more, which wasn't followed.", "unstrained_crystal": {"space_group": "I4/mmm (139)", "conventional_cell_to_which_the_indices_refer": {"r2SCAN": {"a_ang": 3.851, "c_ang": 8.538}, "PBEsol": {"a_ang": 3.849, "c_ang": 8.547}, "RPBE": {"a_ang": 3.902, "c_ang": 8.658}}, "structure_r2SCAN": {"cell_ang": [[1.925, 4.269, -1.925], [-1.925, 4.269, 1.925], [1.925, -4.269, 1.925]], "atoms_ang": ["Ta 0.000 0.000 0.000", "Al 0.000 4.269 0.000", "Al 1.925 2.134 0.000", "Al 0.000 2.134 1.925"]}}, "path_r2SCAN": {"columns": ["strain_percent", "stress_GPa", "enthalpy_meV_per_atom", "volume_change_percent", "strain_along_x_percent", "strain_along_y_percent", "the_Ta–Al_bond_that_stretches_most_ang"], "rows": ["0.0 | 0.0 | 0.0 | 0.0 | 0.0 | 0.0 | 2.875", "1.0 | 2.18 | 1.1 | 0.5 | -0.3 | -0.1 | 2.886", "2.5 | 5.39 | 6.7 | 1.4 | -0.8 | -0.3 | 2.905", "5.0 | 10.5 | 26.0 | 2.9 | -1.6 | -0.4 | 2.938", "7.5 | 15.0 | 56.9 | 4.5 | -2.3 | -0.5 | 2.973", "10.0 | 18.7 | 97.2 | 6.0 | -3.2 | -0.5 | 3.01", "12.5 | 21.5 | 144.9 | 7.4 | -4.3 | -0.3 | 3.05", "13.8 | 22.3 | 170.7 | 7.9 | -5.1 | 0.0 | 3.072", "15.0 | 22.6 | 197.1 | 8.4 | -6.1 | 0.4 | 3.095", "15.6 | 22.2 | 210.0 | 8.5 | -6.8 | 0.7 | 3.108", "16.2 | 20.3 | 222.3 | 8.0 | -8.4 | 1.4 | 3.125", "17.5 | -2.13 | 210.9 | 1.5 | -19.2 | 6.9 | 3.2"]}, "tests_of_stability_r2SCAN": {"columns": ["strain_percent", "lowest_phonon", "stiffness_of_the_softest_long_wave_GPa"], "rows": ["10.0 | 1.89 THz at q = (0, 0, 1) | 43.2", "12.5 | 1.16 THz at q = (0, 0, 1) | 24.1", "13.8 | 0.68i THz at q = (0.5, 0.5, 0) | 16.4"]}, "path_PBEsol_strain_percent_and_stress_GPa": "0.0 0.0; 1.0 2.07; 2.5 5.07; 5.0 9.83; 7.5 14.0; 10.0 17.3; 12.5 19.7; 13.3 19.8; 13.8 19.7; 14.4 19.4; 15.0 18.6", "path_RPBE_strain_percent_and_stress_GPa": "0.0 0.0; 1.0 1.92; 2.5 4.73; 5.0 9.11; 7.5 12.9; 10.0 16.0; 12.5 18.1; 13.8 18.3; 14.4 18.2; 15.0 17.4", "at_the_highest_stress_r2SCAN": {"space_group": "Immm (71)", "stresses_xx_yy_zz_yz_xz_xy_GPa_tension_positive": [-0.01, -0.01, 22.6, 0.0, 0.0, 0.0], "bonds_in_the_cell_with_their_lengths_unstrained_and_here_ang": ["4 Ta–Al: 2.87 to 3.09", "4 Al–Al: 2.87 to 3.07", "4 Ta–Al: 2.72 to 2.86", "4 Al–Al: 2.72 to 2.86", "4 Al–Al: 2.87 to 2.82", "4 Ta–Al: 2.87 to 2.79"], "structure": {"cell_ang": [[1.808, 4.285, -2.214], [-1.808, 4.285, 2.214], [1.808, -4.285, 2.214]], "atoms_ang": ["Ta 0.000 0.000 0.000", "Al 0.000 4.285 0.000", "Al 1.808 2.123 0.000", "Al 0.000 2.162 2.214"]}}, "run_times": ["r²SCAN relaxation of the crystal, in VASP, 2 runs (4 atoms): 239 to 631 s each on 16 vCPUs (AMD EPYC, Intel Xeon).", "r²SCAN relaxations along the path, in VASP, 3 runs (4 atoms): 523 to 1,353 s each on 16 vCPUs (Intel Xeon).", "r²SCAN single point at the peak, and a trial of moments, in VASP (4 atoms): 583 s on 16 vCPUs (Intel Xeon).", "r²SCAN phonons and stiffness of the unstrained crystal, in VASP (32 atoms): 1,838 s on 32 vCPUs (Intel Xeon).", "r²SCAN phonons and stiffness of the strained crystal, in VASP, 3 runs (32 atoms): 3,211 to 3,781 s each on 32 vCPUs (Intel Xeon).", "PBEsol relaxation of the crystal, in VASP (4 atoms): 140 s on 16 vCPUs (AMD EPYC).", "PBEsol relaxations along the path, in VASP (4 atoms): 901 s on 16 vCPUs (Intel Xeon).", "RPBE relaxation of the crystal, in VASP (4 atoms): 71 s on 16 vCPUs (Intel Xeon).", "RPBE relaxations along the path, in VASP (4 atoms): 935 s on 16 vCPUs (AMD EPYC)."]}